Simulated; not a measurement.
{"formula": "Rb2LiAl3H12", "space_group": "R-3m", "property": "orbital make-up of the electronic states", "method": {"name": "r²SCAN, with Löwdin's projections of the states", "program": "our DFT code", "known_error": "In our tests on 61 crystals, our DFT code and VASP agreed within 0.05 eV on a centre and 1 point on a share nine times in ten, but another choice of orbitals often changes a share by 10 to 60% of itself, and typically moves a centre by 0.1 eV, or by 0.3 for an early metal's d and 0.7 for a metal's p."}, "notes": ["Our DFT code projects the states on free atoms' orbitals, made orthogonal by Löwdin's method, and our own script averages over energy, so counts and shares are approximate.", "A shell's centre is the mean energy of the middle 80% of its filled states, over all its element's atoms, and its marks are the means around their 10% and 90% points. Its count includes its share of the bonds, so a formally empty shell has one too.", "Energies are from the valence-band top, and states are counted down to −12 eV, or −17 for Rb 4p and Al 3p. A shell may have gaps between its marks, so its centre is a mean and needn't be a level. Weight in a distant band can pull a mark far out, and the centre too.", "The shares of the highest filled and the lowest empty state are means over any states that are degenerate with them. Those within 0.3 eV can differ, since a flatter band nearby can outweigh that state.", "These states are calculated without spin–orbit coupling, which would split Rb 4p.", "The remaining notes are on the crystal's structure and ground state.", "The gap in r²SCAN is typically 20 to 30% too narrow, by our tests."], "caution": "Some of these results are doubtful; see the notes after them.", "structure": {"cell": {"a": 6.598, "c": 16.491}, "sites": [["Rb", "6c", 0, 0, 0.3795], ["Li", "3a", 0, 0, 0], ["Al", "9d", 0.5, 0, 0.5], ["H", "18h", 0.1303, 0.8697, 0.1801], ["H", "18h", 0.1445, 0.8555, 0.934]], "relaxed_in": "r²SCAN", "starting_structure": "a guess, made by putting other elements into another crystal's structure, and relaxing or resizing it with learned potentials"}, "values": {"filled_shells": {"Rb 4p": {"electrons_per_atom": 6.0, "centre_eV": -10.74, "lower_mark_eV": -10.9, "upper_mark_eV": -10.5}, "Al 3p": {"electrons_per_atom": 1.9, "centre_eV": -3.42, "lower_mark_eV": -6.4, "upper_mark_eV": -1.8}, "H 1s": {"electrons_per_atom": 1.3, "centre_eV": -2.81, "lower_mark_eV": -6.7, "upper_mark_eV": -0.6}}, "shares_within_0.3_eV_of_the_valence_band_top_percent": {"H 1s": 94, "Al 3p": 2, "the rest": 3}, "shares_within_0.3_eV_of_the_conduction_band_bottom_percent": {"Al 3p": 8, "H 1s": 7, "the rest": 85}, "shares_of_the_highest_filled_state_percent": {"H 1s": 97, "the rest": 3}, "shares_of_the_lowest_empty_state_percent": {"H 1s": 2, "the rest": 98}}, "ground_state": {"method": "r²SCAN", "program": "our DFT code", "energy_above_hull_meV_per_atom": 1, "magnetic_order": "none"}, "notes_on_the_results": {"notes": ["The highest energy at which Rb 4p holds most of the states is −10.55 eV, and the next band begins 2.10 eV above that.", "The rest of the states lies in shells that aren't named, such as most elements' outer s, or in no orbital, as between the atoms. At the conduction-band bottom it is so large that the named shells are a poor description. Most metals' empty p shells aren't projected on, so their neighbours' counts and shares take in part of that weight."]}, "run_times": {"this_property": ["Our DFT code, r²SCAN single point with density of states (18 atoms, 5×5×5 k-mesh, 11×11×11 k-mesh for the density of states): 14 s on 16 vCPUs (Intel Xeon)."]}}